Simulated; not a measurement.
{"formula": "V4SiAs2", "space_group": "I4/mcm", "property": "a calculation that gave no result", "of": {"calculation": "the spins' linear response", "settings": {"transition": "Néel", "functional": "r2SCAN"}}, "method": {"name": "the spins' linear response, for the crystal as relaxed in r²SCAN", "program": "dft"}, "notes": ["The remaining notes are on the crystal's structure and ground state.", "r²SCAN can give a metal moments that are too large, or that the real one lacks, and can choose the wrong order."], "structure": {"cell": {"a": 9.477, "c": 4.589}, "sites": [["V", "16k", 0.0829, 0.2158, 0], ["Si", "4a", 0, 0, 0.25], ["As", "8h", 0.1505, 0.6505, 0]], "relaxed_in": "r²SCAN", "starting_structure": "a guess, made by putting other elements into another crystal's structure, and relaxing or resizing it with learned potentials"}, "ground_state": {"method": "r²SCAN", "program": "dft", "energy_above_hull_meV_per_atom": 45, "magnetic_order": "antiferromagnetic"}, "notes_on_the_results": {"notes": ["The calculation in r²SCAN gave no ordering temperature. The response didn't end in the time that it was given, so there are no values."]}, "run_times": {"this_calculation": ["r²SCAN single point (14 atoms, 81 k-points, spin-polarised, light settings): 18 s on 4 vCPUs (Intel Xeon).", "r²SCAN single point with exchange couplings, unfinished (14 atoms, 648 k-points, spin-polarised): 5.0 h on 16 vCPUs (Intel Xeon).", "Together these used 80 vCPU-hours."]}}